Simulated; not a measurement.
{"formula": "Cs3PO3S", "space_group": "P2_1/m", "property": "Bader charges", "method": {"name": "r²SCAN, with Bader's analysis of the density", "program": "our DFT code", "known_error": "In our tests on over 100 crystals, our DFT code's and VASP's mean charges of an element differed by 0.01 e in the median, and by about 0.3 e at most, in perchlorates, where our DFT code's match a calculation with all the electrons."}, "notes": ["A Bader charge is not an oxidation state: in a salt it's usually smaller, and in an alloy it also counts how the atoms share the space.", "Our own script averages the atoms' charges, and gives any maximum of the density on a bond between two like atoms of a non-metal or metalloid to those atoms.", "The remaining notes are on the crystal's structure and ground state.", "The gap in r²SCAN is typically 20 to 30% too narrow, by our tests."], "structure": {"cell": {"a": 6.788, "b": 6.281, "c": 9.423, "beta": 98.58}, "sites": [["Cs", "2e", 0.1808, 0.25, 0.027], ["Cs", "2e", 0.2465, 0.25, 0.5065], ["Cs", "2e", 0.712, 0.25, 0.241], ["P", "2e", 0.8213, 0.25, 0.7081], ["O", "2e", 0.7163, 0.25, 0.5522], ["O", "4f", 0.0515, 0.5485, 0.2578], ["S", "2e", 0.6015, 0.25, 0.8449]], "relaxed_in": "r²SCAN", "starting_structure": "a guess, made by putting other elements into another crystal's structure, and relaxing or resizing it with learned potentials"}, "values": {"mean_charges_e": {"Cs": 0.85, "P": 3.38, "O": -1.59, "S": -1.18}, "mean_basin_volumes_Å3": {"Cs": 35.3, "P": 4.4, "O": 17.7, "S": 35.4}}, "ground_state": {"method": "r²SCAN", "program": "our DFT code", "energy_above_hull_meV_per_atom": 0, "magnetic_order": "none"}, "run_times": {"this_property": ["Our DFT code, r²SCAN single point with Bader charges (16 atoms, 96 k-points): 10 s on 16 vCPUs (AMD EPYC)."]}}